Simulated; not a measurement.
{"material": "P6₃/mmc K₃P(10-10) on I4/mmm Bi₂O₂Se(112)", "family": "junctions of semiconductors and insulators", "design": {"substrate": "Bi2O2Se", "film": "K3P", "fit": 1}, "method": "One abrupt interface between two stoichiometric slabs in vacuum, at 0 K, with the film strained to the substrate. Indices are on the axes of each space group's standard setting. Each crystal was relaxed beforehand in r²SCAN+rVV10 in VASP. The learned potential PET-MAD ranked its faces and endings, and with D3 chose the arrangement, and but for magnetic metals and some other magnets set the film's thinning and inner displacements and each slab's far face, which DFT holds as they are. r²SCAN+rVV10 in our DFT code (PAW, 480 eV, dipole correction) relaxed up to 6 Å on each side of the interface, and the same atoms of each slab alone, for up to three pairs of endings. The values are those of the pair with the highest work of separation less the cost of its two cuts, which is the potential's less what the bare slabs gain in DFT. Band edges are those of the unstrained bulk crystals in HSE06, plus any spin–orbit shift, lined up by the atoms' potentials in each slab's middle, and followed to the interface along any field there. The spin–orbit shifts of Bi₂O₂Se are HSE06's own, on that build. They're how far the whole zone's edges move, against the mean potential, when the coupling is turned on.", "check_against_measurements": {"summary": "The valence offsets were compared with published measurements on 103 pairs, whatever face was measured, and the conduction offsets on 40, many of them derived from measured gaps. They were 0.91 and 0.93 eV off (root mean square). Half of the valence offsets were within 0.38 eV, but 19 missed by over 1 eV, and the worst by 3.9 eV. Sorted afterwards, those with a face that is said to be made neutral by a partly filled plane, or with a warning of a field, did no better than predicting no change, and those with a gap of over 6 eV were about 1.2 eV off. The work and the dipole are unchecked. About a fifth of the library was added after this comparison: most of its magnets, ordered alloys and semimetals, every crystal of over 24 atoms, and those with Pr, Nd or a noble gas.", "properties": {"valence offset": {"bar": "missed, with a mean error in a change of 0.92 eV, against a bar of 0.35 and 1.76 for predicting no change", "least_change_taken_as_resolved": "0.95 eV"}, "conduction offset": {"bar": "missed, with a mean error in a change of 0.70 eV, against a bar of 0.35 and 1.42 for predicting no change", "least_change_taken_as_resolved": "0.95 eV"}}}, "known_limit": "Our DFT code often warns that a k-mesh, which is shifted off Γ, lacks the crystal's symmetry. For 107 bulk crystals with that warning, the HSE06 gaps were within 0.1 eV of VASP's. Its effect on the slabs is untested.", "warnings": ["Nothing tests how far the two crystals would react in time, or whether this interface could be grown. Other faces, endings or oxygen contents can give very different values."], "caution": "Some of these results are doubtful; see the notes after them.", "substrate": {"formula": "Bi2O2Se", "space_group": "I4/mmm", "lattice_lengths_A": [3.884, 3.884, 12.224], "face": "(112)", "cells_in_the_ending": 1, "outer_planes_before_relaxing": "Bi, O₂Se at 0.7 Å, Bi at 1.5 Å, Bi at 2.5 Å", "on_the_relaxed_bare_face": "each element's outermost atom lies at a depth of 0.0 Å for Bi, 0.4 Å for O and 0.4 Å for Se", "hse06_gap_eV": 0.86, "r2scan_rvv10_gap_without_spin_orbit_coupling_eV": 0.85, "spin_orbit_coupling_included": true, "bare_ionisation_energy_eV": 5.27, "bare_electron_affinity_eV": 4.41}, "film": {"formula": "K3P", "space_group": "P6_3/mmc", "lattice_lengths_A": [5.642, 5.642, 9.967], "face": "(10-10)", "cells_in_the_ending": 1, "outer_planes_before_relaxing": "K, K₂P at 1.6 Å (the cut goes through a plane of K₂, and leaves it partly filled, with K)", "on_the_relaxed_bare_face": "each element's outermost atom lies at a depth of 0.0 Å for K and 1.8 Å for P", "note": "The lattice lengths are the unstrained crystal's, and the bare levels the strained film's.", "hse06_gap_eV": 0.87, "r2scan_rvv10_gap_without_spin_orbit_coupling_eV": 0.59, "spin_orbit_coupling_included": false, "bare_ionisation_energy_eV": 2.4, "bare_electron_affinity_eV": 1.53}, "fit": "2 cells of K₃P(10-10) on 3 of Bi₂O₂Se(112), with [1-210] along [1-10], in 110.4 Å² and 215 atoms; the film is strained by +0.8% and −2.6% in the plane and +1.3% along its normal", "values": {"valence_offset_eV": null, "conduction_offset_eV": null, "work_of_separation_J_per_m2": 0.88, "shortest_distance_across_A": 2.56, "interface_dipole_eV": null, "alignment": null}, "standard_errors": {"valence_offset_eV": null, "conduction_offset_eV": null, "interface_dipole_eV": null}, "definitions": {"valence_offset_eV": "The film's valence edge less the substrate's.", "conduction_offset_eV": "The film's conduction edge less the substrate's.", "work_of_separation_J_per_m2": "The energy to part the interface into two relaxed slabs, with the film still strained.", "shortest_distance_across_A": "The shortest distance between an atom of the substrate and one of the film.", "interface_dipole_eV": "How far joining raises the film's levels against the substrate's, from where a common vacuum level puts them.", "standard_errors": "Rough allowances for tied endings, a field in a slab, charge in r²SCAN's bands or a semimetal's gap on the k-mesh. They aren't statistical, and leave out the method's own error."}, "search": ["the learned potential PET-MAD, with D3's dispersion, relaxed 32 placings, and has a work of separation of 0.96 J/m² for this one", "Bi₂O₂Se ends, before relaxing and in one cell of its face, in Bi, O₂Se at 0.7 Å, Bi at 1.5 Å, Bi at 2.5 Å", "K₃P ends, before relaxing and in one cell of its face, in K, K₂P at 1.6 Å (the cut goes through a plane of K₂, and leaves it partly filled, with K)"], "other_endings": [], "bonding": "shortest distance across 2.56 Å (K–O, the film's atom first); contacts within 1.17 times their covalent radii and 0.7 Å of both atoms' shortest: K–O 5.4 per nm² at 2.56–2.61 Å, P–Bi 0.9 per nm² at 2.58 Å, K–Se 4.5 per nm² at 3.12–3.53 Å, K–Bi 2.7 per nm² at 3.73–3.94 Å", "structure": {"cell_A": [[5.494, 0.0, 0.0], [0.0, 20.102, 0.0], [0.0, 0.0, 60.48]], "symbols": "Bi O O Se Bi Bi O O Se Bi Bi O O Se Bi Bi O O Se Bi Bi O O Se Bi Bi O O Se Bi Bi O O Se Bi Bi O O Se Bi Bi O O Se Bi Bi O O Se Bi Bi O O Se Bi Bi O O Se Bi Bi O O Se Bi Bi O O Se Bi Bi O O Se Bi Bi O O Se Bi Bi O O Se Bi Bi O O Se Bi Bi O O Se Bi Bi O O Se Bi Bi O O Se Bi Bi O O Se Bi Bi O O Se Bi Bi O O Se Bi Bi O O Se Bi Bi O O Se Bi Bi O O Se Bi K K K P K K P K K K K P K K P K K K K P K K P K K K K P K K P K K K K P K K P K K K K P K K P K K K K P K K P K K K K P K K P K K K K P K K P K K K K P K K P K", "substrate_atoms": 135, "positions_from_the_learned_potential_A": [[2.74, 0.8, 6.86], [4.05, 5.79, 7.2], [1.43, 5.79, 7.2], [5.49, 2.23, 7.22], [2.74, 4.15, 7.83], [5.49, 6.31, 8.78], [1.4, 4.52, 9.6], [4.09, 4.52, 9.6], [2.75, 1.18, 9.59], [0.0, 2.85, 10.29], [2.75, 5.12, 11.38], [4.12, 3.41, 12.12], [1.37, 3.41, 12.12], [5.49, 0.05, 12.12], [2.75, 1.69, 12.85], [5.49, 3.99, 13.89], [1.37, 2.28, 14.62], [4.12, 2.28, 14.62], [2.75, 5.63, 14.62], [5.49, 0.57, 15.36], [2.75, 2.87, 16.39], [4.12, 1.15, 17.13], [1.37, 1.15, 17.13], [5.49, 4.5, 17.13], [2.75, 6.14, 17.87], [5.49, 1.74, 18.9], [1.37, 0.03, 19.63], [4.12, 0.03, 19.63], [2.75, 3.38, 19.63], [5.49, 5.01, 20.37], [2.75, 0.61, 21.4], [4.12, 5.6, 22.14], [1.37, 5.6, 22.14], [5.49, 2.25, 22.14], [2.74, 3.92, 22.84], [5.49, 6.26, 23.85], [1.38, 4.54, 24.66], [4.11, 4.53, 24.66], [2.75, 1.13, 24.65], [5.49, 2.85, 25.43], [2.75, 5.08, 26.34], [4.06, 3.32, 27.08], [1.43, 3.32, 27.09], [0.0, 0.11, 27.12], [2.74, 1.57, 27.38], [2.74, 7.5, 6.86], [4.05, 12.49, 7.2], [1.43, 12.5, 7.2], [5.49, 8.93, 7.22], [2.74, 10.85, 7.83], [5.49, 13.01, 8.78], [1.4, 11.22, 9.6], [4.09, 11.22, 9.6], [2.75, 7.88, 9.59], [0.0, 9.56, 10.29], [2.75, 11.82, 11.38], [4.12, 10.11, 12.12], [1.37, 10.11, 12.12], [5.49, 6.76, 12.12], [2.75, 8.39, 12.85], [5.49, 10.69, 13.89], [1.37, 8.98, 14.62], [4.12, 8.98, 14.62], [2.75, 12.33, 14.62], [5.49, 7.27, 15.36], [2.75, 9.57, 16.39], [4.12, 7.85, 17.13], [1.37, 7.85, 17.13], [5.49, 11.2, 17.13], [2.75, 12.84, 17.87], [5.49, 8.44, 18.9], [1.37, 6.73, 19.63], [4.12, 6.73, 19.63], [2.75, 10.08, 19.63], [5.49, 11.72, 20.37], [2.75, 7.32, 21.4], [4.12, 12.3, 22.14], [1.37, 12.3, 22.14], [5.49, 8.95, 22.14], [2.75, 10.51, 22.82], [0.0, 12.74, 23.93], [1.38, 11.1, 24.63], [4.11, 11.1, 24.63], [2.74, 7.75, 24.59], [5.48, 9.25, 25.61], [2.73, 11.53, 26.32], [4.05, 9.96, 27.13], [1.4, 9.98, 27.14], [5.48, 6.87, 27.47], [2.72, 8.44, 28.15], [2.74, 14.21, 6.86], [4.05, 19.2, 7.2], [1.43, 19.2, 7.2], [5.49, 15.63, 7.22], [2.74, 17.55, 7.83], [5.49, 19.71, 8.78], [1.4, 17.92, 9.6], [4.09, 17.92, 9.6], [2.75, 14.59, 9.59], [0.0, 16.26, 10.29], [2.75, 18.52, 11.38], [4.12, 16.81, 12.12], [1.37, 16.81, 12.12], [5.49, 13.46, 12.12], [2.75, 15.09, 12.85], [5.49, 17.39, 13.89], [1.37, 15.68, 14.62], [4.12, 15.68, 14.62], [2.75, 19.03, 14.62], [5.49, 13.97, 15.36], [2.75, 16.27, 16.39], [4.12, 14.55, 17.13], [1.37, 14.55, 17.13], [5.49, 17.91, 17.13], [2.75, 19.54, 17.87], [5.49, 15.14, 18.9], [1.37, 13.43, 19.63], [4.12, 13.43, 19.63], [2.75, 16.78, 19.63], [5.49, 18.42, 20.37], [2.75, 14.02, 21.4], [4.12, 19.0, 22.14], [1.37, 19.0, 22.14], [5.49, 15.65, 22.14], [2.75, 17.32, 22.78], [0.01, 19.6, 23.94], [1.38, 17.89, 24.64], [4.12, 17.89, 24.63], [2.76, 14.51, 24.71], [0.0, 16.17, 25.34], [2.76, 18.32, 26.39], [4.08, 16.66, 27.03], [1.43, 16.66, 27.03], [0.03, 13.51, 27.31], [2.75, 14.95, 27.37], [2.75, 14.15, 53.62], [5.48, 17.42, 52.11], [5.49, 0.82, 52.12], [5.48, 14.14, 51.8], [2.74, 15.86, 50.28], [2.74, 12.43, 50.29], [2.74, 19.17, 50.54], [5.49, 14.14, 48.57], [5.49, 19.17, 48.81], [2.74, 17.46, 47.01], [2.74, 0.79, 47.02], [2.74, 14.15, 46.96], [5.49, 15.86, 45.36], [5.49, 12.44, 45.36], [5.49, 19.18, 45.42], [2.74, 14.15, 43.68], [2.74, 19.18, 43.74], [5.49, 17.46, 42.06], [5.49, 0.79, 42.07], [5.49, 14.15, 42.01], [2.74, 15.86, 40.41], [2.74, 12.44, 40.41], [2.74, 19.18, 40.47], [5.49, 14.15, 38.74], [5.49, 19.18, 38.79], [2.74, 17.46, 37.12], [2.74, 0.79, 37.12], [2.74, 14.15, 37.06], [5.49, 15.86, 35.46], [5.49, 12.44, 35.46], [5.49, 19.18, 35.52], [2.74, 13.89, 33.86], [2.76, 19.83, 33.78], [0.02, 17.87, 32.56], [0.0, 0.58, 30.37], [5.49, 14.12, 32.25], [2.8, 15.96, 31.12], [2.63, 12.77, 30.35], [2.75, 19.06, 30.66], [0.01, 17.53, 29.03], [2.75, 4.1, 53.62], [5.48, 7.37, 52.11], [5.49, 10.87, 52.12], [5.48, 4.09, 51.8], [2.74, 5.81, 50.28], [2.74, 2.38, 50.29], [2.74, 9.12, 50.54], [5.49, 4.09, 48.57], [5.49, 9.12, 48.81], [2.74, 7.41, 47.01], [2.74, 10.84, 47.02], [2.74, 4.1, 46.96], [5.49, 5.81, 45.36], [5.49, 2.39, 45.36], [5.49, 9.13, 45.42], [2.74, 4.1, 43.68], [2.74, 9.12, 43.74], [5.49, 7.41, 42.06], [5.49, 10.84, 42.07], [5.49, 4.1, 42.01], [2.74, 5.81, 40.41], [2.74, 2.39, 40.41], [2.74, 9.13, 40.47], [5.49, 4.1, 38.74], [5.49, 9.12, 38.79], [2.74, 7.41, 37.12], [2.74, 10.84, 37.12], [2.74, 4.1, 37.06], [5.49, 5.81, 35.46], [5.49, 2.39, 35.46], [5.49, 9.13, 35.52], [2.74, 4.58, 33.76], [2.73, 8.63, 33.71], [5.45, 7.12, 30.92], [5.45, 10.74, 32.42], [5.49, 3.93, 32.3], [5.49, 4.18, 29.04], [2.75, 2.5, 31.21], [2.7, 9.41, 30.57], [5.45, 10.82, 29.08]], "relaxed_positions_A": [[2.74, 0.8, 6.86], [4.05, 5.79, 7.2], [1.43, 5.79, 7.2], [5.49, 2.23, 7.22], [2.74, 4.15, 7.83], [5.49, 6.31, 8.78], [1.4, 4.52, 9.6], [4.09, 4.52, 9.6], [2.75, 1.18, 9.59], [0.0, 2.85, 10.29], [2.75, 5.12, 11.38], [4.12, 3.41, 12.12], [1.37, 3.41, 12.12], [5.49, 0.05, 12.12], [2.75, 1.69, 12.85], [5.49, 3.99, 13.89], [1.37, 2.28, 14.62], [4.12, 2.28, 14.62], [2.75, 5.63, 14.62], [5.49, 0.57, 15.36], [2.75, 2.87, 16.39], [4.12, 1.15, 17.13], [1.37, 1.15, 17.13], [5.49, 4.5, 17.13], [2.75, 6.14, 17.87], [5.49, 1.74, 18.9], [1.37, 0.03, 19.63], [4.12, 0.03, 19.63], [2.75, 3.38, 19.63], [5.49, 5.01, 20.37], [2.75, 0.61, 21.4], [4.12, 5.6, 22.14], [1.37, 5.6, 22.14], [5.49, 2.25, 22.14], [2.75, 3.92, 22.89], [5.49, 6.26, 23.85], [1.38, 4.54, 24.67], [4.11, 4.54, 24.67], [2.75, 1.13, 24.62], [5.49, 2.83, 25.48], [2.75, 5.06, 26.36], [4.06, 3.32, 27.1], [1.44, 3.31, 27.1], [0.0, 0.13, 27.09], [2.75, 1.55, 27.46], [2.74, 7.5, 6.86], [4.05, 12.49, 7.2], [1.43, 12.5, 7.2], [5.49, 8.93, 7.22], [2.74, 10.85, 7.83], [5.49, 13.01, 8.78], [1.4, 11.22, 9.6], [4.09, 11.22, 9.6], [2.75, 7.88, 9.59], [0.0, 9.56, 10.29], [2.75, 11.82, 11.38], [4.12, 10.11, 12.12], [1.37, 10.11, 12.12], [5.49, 6.76, 12.12], [2.75, 8.39, 12.85], [5.49, 10.69, 13.89], [1.37, 8.98, 14.62], [4.12, 8.98, 14.62], [2.75, 12.33, 14.62], [5.49, 7.27, 15.36], [2.75, 9.57, 16.39], [4.12, 7.85, 17.13], [1.37, 7.85, 17.13], [5.49, 11.2, 17.13], [2.75, 12.84, 17.87], [5.49, 8.44, 18.9], [1.37, 6.73, 19.63], [4.12, 6.73, 19.63], [2.75, 10.08, 19.63], [5.49, 11.72, 20.37], [2.75, 7.32, 21.4], [4.12, 12.3, 22.14], [1.37, 12.3, 22.14], [5.49, 8.95, 22.14], [2.74, 10.54, 22.87], [-0.0, 12.76, 23.95], [1.39, 11.11, 24.64], [4.1, 11.12, 24.65], [2.74, 7.75, 24.59], [5.48, 9.25, 25.66], [2.73, 11.54, 26.35], [4.06, 9.98, 27.16], [1.4, 9.99, 27.16], [5.48, 6.87, 27.45], [2.72, 8.45, 28.18], [2.74, 14.21, 6.86], [4.05, 19.2, 7.2], [1.43, 19.2, 7.2], [5.49, 15.63, 7.22], [2.74, 17.55, 7.83], [5.49, 19.71, 8.78], [1.4, 17.92, 9.6], [4.09, 17.92, 9.6], [2.75, 14.59, 9.59], [0.0, 16.26, 10.29], [2.75, 18.52, 11.38], [4.12, 16.81, 12.12], [1.37, 16.81, 12.12], [5.49, 13.46, 12.12], [2.75, 15.09, 12.85], [5.49, 17.39, 13.89], [1.37, 15.68, 14.62], [4.12, 15.68, 14.62], [2.75, 19.03, 14.62], [5.49, 13.97, 15.36], [2.75, 16.27, 16.39], [4.12, 14.55, 17.13], [1.37, 14.55, 17.13], [5.49, 17.91, 17.13], [2.75, 19.54, 17.87], [5.49, 15.14, 18.9], [1.37, 13.43, 19.63], [4.12, 13.43, 19.63], [2.75, 16.78, 19.63], [5.49, 18.42, 20.37], [2.75, 14.02, 21.4], [4.12, 19.0, 22.14], [1.37, 19.0, 22.14], [5.49, 15.65, 22.14], [2.75, 17.35, 22.85], [0.0, 19.63, 23.95], [1.38, 17.92, 24.66], [4.12, 17.91, 24.66], [2.75, 14.52, 24.69], [0.01, 16.19, 25.35], [2.75, 18.33, 26.46], [4.08, 16.66, 27.05], [1.43, 16.65, 27.04], [0.01, 13.49, 27.21], [2.76, 14.94, 27.37], [2.74, 14.21, 53.62], [5.48, 17.48, 52.11], [5.48, 0.88, 52.13], [5.47, 14.2, 51.81], [2.73, 15.92, 50.29], [2.73, 12.48, 50.29], [2.73, 19.22, 50.54], [5.48, 14.2, 48.58], [5.48, 19.23, 48.82], [2.73, 17.52, 47.02], [2.74, 0.84, 47.02], [2.74, 14.2, 46.96], [5.48, 15.91, 45.36], [5.48, 12.49, 45.36], [5.48, 19.23, 45.42], [2.74, 14.2, 43.69], [2.74, 19.23, 43.74], [5.48, 17.52, 42.07], [5.48, 0.84, 42.07], [5.48, 14.2, 42.01], [2.74, 15.91, 40.41], [2.74, 12.49, 40.41], [2.74, 19.23, 40.47], [5.48, 14.2, 38.74], [5.48, 19.23, 38.79], [2.73, 17.52, 37.12], [2.74, 0.84, 37.12], [2.74, 14.2, 37.06], [5.48, 15.91, 35.46], [5.48, 12.49, 35.46], [5.48, 19.23, 35.52], [2.74, 14.0, 33.88], [2.74, 19.85, 33.77], [0.0, 17.93, 32.51], [0.0, 0.69, 30.34], [5.48, 14.17, 32.18], [2.76, 16.02, 31.09], [2.67, 12.79, 30.42], [2.75, 19.14, 30.51], [0.01, 17.6, 29.02], [2.74, 4.16, 53.62], [5.48, 7.43, 52.11], [5.48, 10.93, 52.13], [5.47, 4.15, 51.81], [2.73, 5.87, 50.29], [2.73, 2.43, 50.29], [2.73, 9.17, 50.54], [5.48, 4.14, 48.58], [5.48, 9.18, 48.82], [2.73, 7.46, 47.02], [2.74, 10.89, 47.02], [2.74, 4.15, 46.96], [5.48, 5.86, 45.36], [5.48, 2.44, 45.36], [5.48, 9.18, 45.42], [2.74, 4.15, 43.69], [2.74, 9.18, 43.74], [5.48, 7.46, 42.07], [5.48, 10.89, 42.07], [5.48, 4.15, 42.01], [2.74, 5.86, 40.41], [2.74, 2.44, 40.41], [2.74, 9.18, 40.47], [5.48, 4.15, 38.74], [5.48, 9.18, 38.79], [2.73, 7.46, 37.12], [2.74, 10.89, 37.12], [2.74, 4.15, 37.06], [5.48, 5.86, 35.46], [5.48, 2.44, 35.46], [5.48, 9.18, 35.52], [2.74, 4.63, 33.75], [2.73, 8.74, 33.76], [5.47, 7.11, 30.96], [5.46, 10.73, 32.45], [5.49, 3.91, 32.29], [5.5, 4.19, 29.06], [2.74, 2.49, 31.28], [2.72, 9.44, 30.57], [5.46, 10.84, 29.1]], "largest_force_eV_per_A": 0.022}, "notes_on_the_results": {"warnings": ["K₃P's bare levels, and so the dipole, are those of its partly filled plane, and may be far from a real surface's. So may the line-up, where the crystals hardly bond.", "The joined cell has rearranged, moving an atom of K in K₃P by 3.5 Å, and another search could end elsewhere.", "The comparison with measurements had no search of the whole zone, and took every spin–orbit shift from r²SCAN, so it doesn't test how the edges of Bi₂O₂Se are found here."], "why_null": "Values of valence_offset_eV, conduction_offset_eV, interface_dipole_eV and alignment that aren't known to be sound are left out."}, "run_times": ["structure search with the learned potential PET-MAD and D3 (215 atoms): 683 s on 16 vCPUs (AMD EPYC).", "r²SCAN+rVV10 potentials and edges of a bulk crystal in our DFT code, 2 runs (5 to 8 atoms): 5 to 7 s each on 16 vCPUs (AMD EPYC).", "HSE06 band edges of a bulk crystal in our DFT code, 2 runs (5 to 8 atoms): 6 to 8 s each on 16 vCPUs (AMD EPYC).", "r²SCAN+rVV10 relaxation of a slab in our DFT code (215 atoms): 1,401 s on 60 vCPUs (Intel Xeon).", "r²SCAN+rVV10 single point of a slab in our DFT code (215 atoms): 366 s on 60 vCPUs (Intel Xeon).", "r²SCAN+rVV10 relaxation of a slab in our DFT code, 2 runs (80 to 135 atoms): 198 to 282 s each on 16 vCPUs (Intel Xeon).", "r²SCAN+rVV10 single point of a slab in our DFT code, 2 runs (80 to 135 atoms): 100 to 103 s each on 16 vCPUs (AMD EPYC, Intel Xeon).", "HSE06 band edges of Bi₂O₂Se, at listed points and over the zone, in our DFT code (5 atoms): 14 s on 16 vCPUs (AMD EPYC).", "HSE06 band edges of Bi₂O₂Se over the zone, without and with spin–orbit coupling, each started from r²SCAN, in our DFT code (5 atoms): 34 s on 16 vCPUs (Intel Xeon).", "HSE06 band edges of K₃P, at listed points and over the zone, in our DFT code (8 atoms): 12 s on 16 vCPUs (AMD EPYC)."]}